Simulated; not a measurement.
{"material": "I-42m Ag₂BaGeS₄(001) on P2₁/c ZrO₂(11-1)", "family": "junctions of semiconductors and insulators", "design": {"substrate": "ZrO2", "film": "Ag2BaGeS4", "fit": 1}, "method": "One abrupt interface between two stoichiometric slabs in vacuum, at 0 K, with the film strained to the substrate. Indices are on the axes of each space group's standard setting. Each crystal was relaxed beforehand in r²SCAN+rVV10 in VASP. The learned potential PET-MAD ranked its faces and endings, and with D3 chose the arrangement, and but for magnetic metals and some other magnets set the film's thinning and inner displacements and each slab's far face, which DFT holds as they are. r²SCAN+rVV10 in our DFT code (PAW, 480 eV, dipole correction) relaxed up to 6 Å on each side of the interface, and the same atoms of each slab alone, for up to three pairs of endings. The values are those of the pair with the highest work of separation less the cost of its two cuts, which is the potential's less what the bare slabs gain in DFT. Band edges are those of the unstrained bulk crystals in HSE06, plus any spin–orbit shift from r²SCAN in VASP, lined up by the atoms' potentials in each slab's middle, and followed to the interface along any field there.", "check_against_measurements": {"summary": "The valence offsets were compared with published measurements on 103 pairs, whatever face was measured, and the conduction offsets on 40, many of them derived from measured gaps. They were 0.91 and 0.93 eV off (root mean square). Half of the valence offsets were within 0.38 eV, but 19 missed by over 1 eV, and the worst by 3.9 eV. Sorted afterwards, those with a face that is said to be made neutral by a partly filled plane, or with a warning of a field, did no better than predicting no change, and those with a gap of over 6 eV were about 1.2 eV off. The work and the dipole are unchecked. About a fifth of the library was added after this comparison: most of its magnets, ordered alloys and semimetals, every crystal of over 24 atoms, and those with Pr, Nd or a noble gas.", "properties": {"valence offset": {"bar": "missed, with a mean error in a change of 0.92 eV, against a bar of 0.35 and 1.76 for predicting no change", "least_change_taken_as_resolved": "0.95 eV"}, "conduction offset": {"bar": "missed, with a mean error in a change of 0.70 eV, against a bar of 0.35 and 1.42 for predicting no change", "least_change_taken_as_resolved": "0.95 eV"}}}, "known_limit": "Our DFT code often warns that a k-mesh, which is shifted off Γ, lacks the crystal's symmetry. For 107 bulk crystals with that warning, the HSE06 gaps were within 0.1 eV of VASP's. Its effect on the slabs is untested.", "warnings": ["Nothing tests how far the two crystals would react in time, or whether this interface could be grown. Other faces, endings or oxygen contents can give very different values."], "caution": "Some of these results are doubtful; see the notes after them.", "substrate": {"formula": "ZrO2", "space_group": "P2_1/c", "lattice_lengths_A": [5.141, 5.22, 5.318], "face": "(11-1)", "cells_in_the_ending": 1, "outer_planes_before_relaxing": "O, O₂ at 0.5 Å, Zr₂O at 1.0 Å, Zr₂O at 1.4 Å", "on_the_relaxed_bare_face": "each element's outermost atom lies at a depth of 0.0 Å for O and 0.9 Å for Zr", "hse06_gap_eV": 5.2, "r2scan_rvv10_gap_without_spin_orbit_coupling_eV": 4.13, "spin_orbit_coupling_included": true, "bare_ionisation_energy_eV": 7.84, "bare_electron_affinity_eV": 2.64}, "film": {"formula": "Ag2BaGeS4", "space_group": "I-42m", "lattice_lengths_A": [6.813, 6.813, 8.001], "face": "(001)", "cells_in_the_ending": 1, "outer_planes_before_relaxing": "Ag, S₂ at 0.7 Å, BaGe at 2.0 Å (the cut goes through a plane of Ag₂, and leaves it partly filled, with Ag)", "on_the_relaxed_bare_face": "each element's outermost atom lies at a depth of 0.0 Å for S, 0.1 Å for Ag, 1.2 Å for Ge and 1.5 Å for Ba", "note": "The lattice lengths are the unstrained crystal's, and the bare levels the strained film's.", "hse06_gap_eV": 1.63, "r2scan_rvv10_gap_without_spin_orbit_coupling_eV": 0.98, "spin_orbit_coupling_included": true, "bare_ionisation_energy_eV": 5.49, "bare_electron_affinity_eV": 3.86}, "fit": "2 cells of Ag₂BaGeS₄(001) on 2 of ZrO₂(11-1), with [100] along [101], in 89.0 Å² and 240 atoms; the film is strained by −0.3% and −3.9% in the plane and +3.2% along its normal", "values": {"valence_offset_eV": 2.39, "conduction_offset_eV": -1.19, "work_of_separation_J_per_m2": 0.53, "shortest_distance_across_A": 2.34, "interface_dipole_eV": 0.04, "alignment": "straddling (type I), with the lower conduction edge in Ag₂BaGeS₄ and the higher valence edge in Ag₂BaGeS₄"}, "standard_errors": {}, "definitions": {"valence_offset_eV": "The film's valence edge less the substrate's.", "conduction_offset_eV": "The film's conduction edge less the substrate's.", "work_of_separation_J_per_m2": "The energy to part the interface into two relaxed slabs, with the film still strained.", "shortest_distance_across_A": "The shortest distance between an atom of the substrate and one of the film.", "interface_dipole_eV": "How far joining raises the film's levels against the substrate's, from where a common vacuum level puts them."}, "search": ["the learned potential PET-MAD, with D3's dispersion, relaxed 32 placings, and has a work of separation of 0.53 J/m² for this one", "ZrO₂ ends, before relaxing and in one cell of its face, in O, O₂ at 0.5 Å, Zr₂O at 1.0 Å, Zr₂O at 1.4 Å", "Ag₂BaGeS₄ ends, before relaxing and in one cell of its face, in Ag, S₂ at 0.7 Å, BaGe at 2.0 Å (the cut goes through a plane of Ag₂, and leaves it partly filled, with Ag)"], "other_endings": [], "bonding": "shortest distance across 2.34 Å (Ag–O, the film's atom first); contacts within 1.17 times their covalent radii and 0.7 Å of both atoms' shortest: Ag–O 1.1 per nm² at 2.34 Å, Ba–O 1.1 per nm² at 2.62 Å, S–Zr 3.4 per nm² at 2.80–2.99 Å, Ag–Zr 1.1 per nm² at 3.44 Å, Ba–Zr 1.1 per nm² at 4.39 Å", "structure": {"cell_A": [[6.774, 0.0, 0.0], [-0.273, 13.133, 0.0], [0.0, 0.0, 57.6]], "symbols": "O O O Zr O Zr Zr O Zr O O O O O O Zr O Zr Zr O Zr O O O O O O Zr O Zr Zr O Zr O O O O O O Zr O Zr Zr O Zr O O O O O O Zr O Zr Zr O Zr O O O O O O Zr O Zr Zr O Zr O O O O O O Zr O Zr Zr O Zr O O O O O O Zr O Zr Zr O Zr O O O O O O Zr O Zr Zr O Zr O O O O O O Zr O Zr Zr O Zr O O O O O O Zr O Zr Zr O Zr O O O O O O Zr O Zr Zr O Zr O O O Ag S S Ba Ge S S Ag Ag S S Ba Ge S S Ag Ag S S Ba Ge S S Ag Ag S S Ba Ge S S Ag Ag S S Ba Ge S S Ag Ag S S Ba Ge S S Ag Ag S S Ba Ge S S Ag Ag S S Ba Ge S S Ag Ag S S Ba Ge S S Ag Ag S S Ba Ge S S Ag Ag S S Ba Ge S S Ag Ag S S Ba Ge S S Ag", "substrate_atoms": 144, "positions_from_the_learned_potential_A": [[4.4, 2.14, 7.14], [1.41, 1.27, 7.58], [6.15, 4.51, 7.67], [6.16, 2.23, 8.03], [6.01, 0.11, 8.06], [4.51, 5.89, 8.3], [1.16, 5.18, 8.58], [3.12, 4.3, 8.28], [3.01, 2.24, 8.57], [3.23, 0.07, 9.1], [1.01, 3.2, 9.28], [4.98, 2.36, 9.63], [4.26, 6.18, 10.27], [1.47, 5.46, 10.66], [2.77, 2.03, 10.86], [6.24, 6.39, 11.2], [6.05, 4.34, 11.35], [1.25, 3.4, 11.44], [4.73, 2.78, 11.63], [6.7, 1.85, 11.75], [2.96, 6.4, 11.9], [3.22, 4.19, 12.22], [4.5, 0.75, 12.4], [4.93, 6.53, 12.78], [1.03, 3.82, 13.46], [4.98, 3.03, 13.84], [2.74, 6.17, 14.03], [2.99, 3.96, 14.36], [2.79, 1.92, 14.52], [4.75, 1.02, 14.63], [1.48, 0.35, 14.78], [-0.09, 6.01, 14.89], [6.49, 3.98, 15.05], [-0.03, 1.76, 15.38], [4.5, 4.9, 15.57], [1.68, 4.11, 15.95], [4.55, 1.4, 16.63], [1.73, 0.62, 17.01], [6.26, 3.75, 17.2], [6.51, 1.54, 17.53], [2.79, 6.07, 17.68], [4.75, 5.17, 17.79], [1.48, 4.5, 17.95], [3.44, 3.6, 18.06], [3.24, 1.56, 18.21], [-0.03, 5.91, 18.54], [1.25, 2.48, 18.73], [5.2, 1.7, 19.11], [4.55, 5.55, 19.8], [1.71, 4.78, 20.17], [3.0, 1.33, 20.36], [6.51, 5.7, 20.67], [6.29, 3.67, 20.84], [1.49, 2.74, 20.93], [4.97, 2.12, 21.12], [0.16, 1.19, 21.22], [3.22, 5.7, 21.37], [3.44, 3.49, 21.7], [4.76, 0.07, 21.92], [5.19, 5.93, 22.26], [1.25, 3.14, 22.92], [5.16, 2.35, 23.28], [2.97, 5.41, 23.48], [3.19, 3.27, 23.96], [3.06, 1.21, 24.18], [5.02, 0.32, 23.98], [4.99, 6.21, 24.21], [0.2, 5.35, 24.38], [-0.0, 3.26, 24.47], [0.03, 1.05, 24.8], [4.79, 4.28, 24.98], [1.74, 3.33, 25.43], [0.88, 8.71, 7.14], [4.66, 7.84, 7.58], [2.62, 11.07, 7.67], [2.64, 8.8, 8.03], [2.48, 6.68, 8.06], [0.99, 12.46, 8.3], [4.41, 11.75, 8.58], [6.37, 10.86, 8.28], [6.26, 8.8, 8.57], [6.48, 6.64, 9.1], [4.26, 9.76, 9.28], [1.45, 8.93, 9.63], [0.74, 12.74, 10.27], [4.72, 12.02, 10.66], [6.02, 8.6, 10.86], [2.72, 12.96, 11.2], [2.53, 10.91, 11.35], [4.5, 9.97, 11.44], [1.21, 9.34, 11.63], [3.17, 8.42, 11.75], [6.21, 12.96, 11.9], [6.47, 10.76, 12.22], [0.97, 7.32, 12.4], [1.4, 13.1, 12.78], [4.28, 10.39, 13.46], [1.46, 9.6, 13.84], [5.99, 12.74, 14.03], [6.24, 10.52, 14.36], [6.04, 8.49, 14.52], [1.23, 7.58, 14.63], [4.73, 6.92, 14.78], [3.16, 12.58, 14.89], [2.96, 10.54, 15.05], [3.22, 8.33, 15.38], [0.97, 11.47, 15.57], [4.93, 10.68, 15.95], [1.03, 7.97, 16.63], [4.98, 7.18, 17.01], [2.74, 10.32, 17.2], [2.99, 8.1, 17.53], [6.04, 12.64, 17.68], [1.23, 11.73, 17.79], [4.73, 11.07, 17.95], [-0.09, 10.16, 18.06], [6.49, 8.13, 18.21], [3.22, 12.48, 18.54], [4.5, 9.05, 18.73], [1.68, 8.26, 19.11], [1.03, 12.12, 19.8], [4.97, 11.34, 20.19], [6.26, 7.9, 20.36], [2.98, 12.25, 20.7], [2.79, 10.23, 20.85], [4.74, 9.32, 20.96], [1.48, 8.66, 21.13], [3.42, 7.74, 21.2], [6.5, 12.27, 21.38], [-0.04, 10.05, 21.7], [1.24, 6.64, 21.94], [1.69, 12.44, 22.33], [4.54, 9.68, 22.98], [1.74, 8.9, 23.33], [6.26, 12.01, 23.48], [6.55, 9.83, 23.89], [6.4, 7.79, 24.31], [1.56, 6.89, 24.07], [1.42, 12.78, 24.35], [3.46, 11.94, 24.55], [3.36, 9.83, 24.63], [3.48, 7.59, 24.75], [1.28, 10.75, 25.06], [5.27, 10.13, 25.42], [6.28, 1.04, 50.43], [4.74, 12.18, 50.46], [0.78, 3.03, 50.46], [2.9, 1.04, 48.99], [6.22, 4.32, 49.27], [4.95, 3.1, 47.9], [0.58, 12.11, 47.91], [2.83, 4.33, 47.07], [6.29, 1.04, 47.21], [1.57, 2.29, 46.24], [3.95, 12.92, 46.24], [6.22, 4.32, 45.01], [2.9, 1.04, 45.0], [1.36, 12.9, 43.72], [4.17, 2.3, 43.72], [6.29, 1.04, 42.95], [2.83, 4.32, 42.95], [4.77, 12.15, 42.13], [0.76, 3.07, 42.13], [2.9, 1.04, 40.88], [6.22, 4.32, 40.87], [4.95, 3.05, 39.59], [0.58, 12.15, 39.59], [2.84, 4.32, 38.82], [6.29, 1.03, 38.82], [1.59, 2.3, 38.0], [3.94, 12.92, 38.0], [6.22, 4.32, 36.75], [2.9, 1.04, 36.74], [1.36, 12.9, 35.46], [4.17, 2.3, 35.46], [6.29, 1.04, 34.69], [2.83, 4.32, 34.69], [4.77, 12.15, 33.87], [0.76, 3.07, 33.87], [2.9, 1.04, 32.62], [6.22, 4.32, 32.61], [4.97, 3.05, 31.32], [0.6, 12.16, 31.37], [2.88, 4.39, 30.34], [6.34, 1.02, 30.49], [1.69, 2.3, 29.76], [4.05, 12.86, 29.61], [6.3, 4.38, 28.69], [3.07, 1.15, 28.42], [1.39, 13.12, 27.18], [4.44, 2.4, 27.26], [2.93, 4.37, 27.17], [6.15, 7.6, 50.43], [4.87, 5.62, 50.46], [0.65, 9.59, 50.46], [2.76, 7.61, 48.99], [6.08, 10.89, 49.27], [4.81, 9.67, 47.9], [0.71, 5.55, 47.91], [2.69, 10.89, 47.07], [6.15, 7.6, 47.21], [1.43, 8.86, 46.24], [4.09, 6.36, 46.24], [6.08, 10.89, 45.01], [2.76, 7.61, 45.0], [1.5, 6.34, 43.72], [4.03, 8.87, 43.72], [6.15, 7.61, 42.95], [2.7, 10.88, 42.95], [4.91, 5.58, 42.13], [0.62, 9.64, 42.13], [2.76, 7.6, 40.88], [6.08, 10.89, 40.87], [4.81, 9.62, 39.59], [0.71, 5.58, 39.59], [2.7, 10.89, 38.82], [6.15, 7.6, 38.82], [1.45, 8.86, 38.0], [4.07, 6.35, 38.0], [6.08, 10.89, 36.75], [2.76, 7.61, 36.74], [1.5, 6.34, 35.46], [4.03, 8.87, 35.46], [6.15, 7.61, 34.69], [2.7, 10.88, 34.69], [4.91, 5.58, 33.87], [0.62, 9.64, 33.87], [2.76, 7.6, 32.62], [6.08, 10.89, 32.61], [4.75, 9.65, 31.38], [0.7, 5.62, 31.37], [2.66, 10.89, 30.69], [6.01, 7.59, 30.66], [1.27, 8.83, 29.8], [4.01, 6.43, 29.58], [6.39, 10.58, 27.66], [2.53, 7.65, 28.44], [1.41, 6.35, 27.04], [3.69, 9.11, 27.3], [2.91, 11.3, 27.78]], "relaxed_positions_A": [[4.4, 2.14, 7.14], [1.41, 1.27, 7.58], [6.15, 4.51, 7.67], [6.16, 2.23, 8.03], [6.01, 0.11, 8.06], [4.51, 5.89, 8.3], [1.16, 5.18, 8.58], [3.12, 4.3, 8.28], [3.01, 2.24, 8.57], [3.23, 0.07, 9.1], [1.01, 3.2, 9.28], [4.98, 2.36, 9.63], [4.26, 6.18, 10.27], [1.47, 5.46, 10.66], [2.77, 2.03, 10.86], [6.24, 6.39, 11.2], [6.05, 4.34, 11.35], [1.25, 3.4, 11.44], [4.73, 2.78, 11.63], [6.7, 1.85, 11.75], [2.96, 6.4, 11.9], [3.22, 4.19, 12.22], [4.5, 0.75, 12.4], [4.93, 6.53, 12.78], [1.03, 3.82, 13.46], [4.98, 3.03, 13.84], [2.74, 6.17, 14.03], [2.99, 3.96, 14.36], [2.79, 1.92, 14.52], [4.75, 1.02, 14.63], [1.48, 0.35, 14.78], [-0.09, 6.01, 14.89], [6.49, 3.98, 15.05], [-0.03, 1.76, 15.38], [4.5, 4.9, 15.57], [1.68, 4.11, 15.95], [4.55, 1.4, 16.63], [1.73, 0.62, 17.01], [6.26, 3.75, 17.2], [6.51, 1.54, 17.53], [2.79, 6.07, 17.68], [4.75, 5.17, 17.79], [1.48, 4.5, 17.95], [3.44, 3.6, 18.06], [3.24, 1.56, 18.21], [-0.03, 5.91, 18.54], [1.25, 2.48, 18.73], [5.2, 1.7, 19.11], [4.55, 5.55, 19.8], [1.71, 4.78, 20.16], [3.01, 1.33, 20.36], [6.51, 5.7, 20.68], [6.29, 3.67, 20.82], [1.49, 2.74, 20.93], [4.97, 2.12, 21.12], [0.17, 1.18, 21.23], [3.22, 5.7, 21.37], [3.45, 3.49, 21.69], [4.77, 0.07, 21.92], [5.2, 5.92, 22.27], [1.25, 3.16, 22.91], [5.17, 2.36, 23.28], [2.98, 5.42, 23.48], [3.19, 3.28, 23.96], [3.06, 1.21, 24.14], [5.03, 0.33, 23.98], [5.0, 6.21, 24.22], [0.21, 5.35, 24.37], [-0.01, 3.27, 24.46], [0.04, 1.05, 24.8], [4.8, 4.28, 25.0], [1.75, 3.32, 25.42], [0.88, 8.71, 7.14], [4.66, 7.84, 7.58], [2.62, 11.07, 7.67], [2.64, 8.8, 8.03], [2.48, 6.68, 8.06], [0.99, 12.46, 8.3], [4.41, 11.75, 8.58], [6.37, 10.86, 8.28], [6.26, 8.8, 8.57], [6.48, 6.64, 9.1], [4.26, 9.76, 9.28], [1.45, 8.93, 9.63], [0.74, 12.74, 10.27], [4.72, 12.02, 10.66], [6.02, 8.6, 10.86], [2.72, 12.96, 11.2], [2.53, 10.91, 11.35], [4.5, 9.97, 11.44], [1.21, 9.34, 11.63], [3.17, 8.42, 11.75], [6.21, 12.96, 11.9], [6.47, 10.76, 12.22], [0.97, 7.32, 12.4], [1.4, 13.1, 12.78], [4.28, 10.39, 13.46], [1.46, 9.6, 13.84], [5.99, 12.74, 14.03], [6.24, 10.52, 14.36], [6.04, 8.49, 14.52], [1.23, 7.58, 14.63], [4.73, 6.92, 14.78], [3.16, 12.58, 14.89], [2.96, 10.54, 15.05], [3.22, 8.33, 15.38], [0.97, 11.47, 15.57], [4.93, 10.68, 15.95], [1.03, 7.97, 16.63], [4.98, 7.18, 17.01], [2.74, 10.32, 17.2], [2.99, 8.1, 17.53], [6.04, 12.64, 17.68], [1.23, 11.73, 17.79], [4.73, 11.07, 17.95], [-0.09, 10.16, 18.06], [6.49, 8.13, 18.21], [3.22, 12.48, 18.54], [4.5, 9.05, 18.73], [1.68, 8.26, 19.11], [1.03, 12.12, 19.8], [4.98, 11.34, 20.19], [6.26, 7.9, 20.36], [2.98, 12.25, 20.7], [2.79, 10.22, 20.84], [4.75, 9.32, 20.97], [1.48, 8.66, 21.14], [3.43, 7.74, 21.21], [6.51, 12.27, 21.38], [-0.04, 10.05, 21.71], [1.24, 6.63, 21.93], [1.71, 12.44, 22.32], [4.54, 9.7, 22.99], [1.73, 8.89, 23.32], [6.27, 12.02, 23.49], [6.55, 9.85, 23.92], [6.39, 7.8, 24.31], [1.57, 6.9, 24.08], [1.43, 12.78, 24.35], [3.48, 11.97, 24.58], [3.36, 9.84, 24.64], [3.47, 7.6, 24.73], [1.32, 10.76, 25.02], [5.28, 10.15, 25.45], [6.21, 1.02, 50.43], [4.67, 12.17, 50.47], [0.71, 3.01, 50.47], [2.83, 1.03, 48.99], [6.15, 4.31, 49.28], [4.88, 3.09, 47.91], [0.51, 12.1, 47.91], [2.76, 4.31, 47.08], [6.22, 1.02, 47.22], [1.5, 2.28, 46.25], [3.88, 12.91, 46.25], [6.15, 4.31, 45.02], [2.83, 1.03, 45.01], [1.29, 12.89, 43.73], [4.1, 2.29, 43.72], [6.22, 1.03, 42.95], [2.76, 4.3, 42.95], [4.7, 12.13, 42.14], [0.69, 3.06, 42.14], [2.83, 1.02, 40.89], [6.15, 4.31, 40.88], [4.88, 3.04, 39.6], [0.51, 12.14, 39.59], [2.77, 4.31, 38.82], [6.22, 1.02, 38.82], [1.52, 2.28, 38.01], [3.87, 12.91, 38.01], [6.15, 4.31, 36.76], [2.83, 1.03, 36.75], [1.29, 12.89, 35.47], [4.1, 2.29, 35.46], [6.22, 1.03, 34.69], [2.76, 4.3, 34.69], [4.7, 12.13, 33.88], [0.69, 3.06, 33.88], [2.83, 1.02, 32.63], [6.15, 4.31, 32.62], [4.9, 3.04, 31.32], [0.52, 12.14, 31.35], [2.81, 4.34, 30.28], [6.24, 1.02, 30.54], [1.63, 2.25, 29.76], [3.99, 12.82, 29.58], [6.24, 4.37, 28.68], [3.01, 1.12, 28.41], [1.36, 13.06, 27.16], [4.38, 2.38, 27.26], [2.87, 4.36, 27.2], [6.08, 7.59, 50.43], [4.8, 5.6, 50.47], [0.58, 9.58, 50.47], [2.69, 7.6, 48.99], [6.01, 10.88, 49.28], [4.74, 9.65, 47.91], [0.64, 5.53, 47.91], [2.62, 10.88, 47.08], [6.08, 7.59, 47.22], [1.36, 8.85, 46.25], [4.02, 6.34, 46.25], [6.01, 10.87, 45.02], [2.69, 7.59, 45.01], [1.43, 6.32, 43.73], [3.96, 8.85, 43.72], [6.08, 7.59, 42.95], [2.63, 10.87, 42.95], [4.84, 5.57, 42.14], [0.55, 9.62, 42.14], [2.69, 7.59, 40.89], [6.01, 10.88, 40.88], [4.74, 9.61, 39.6], [0.64, 5.57, 39.59], [2.63, 10.88, 38.82], [6.08, 7.59, 38.82], [1.38, 8.85, 38.01], [4.0, 6.34, 38.01], [6.01, 10.87, 36.76], [2.69, 7.59, 36.75], [1.43, 6.32, 35.47], [3.96, 8.85, 35.46], [6.08, 7.59, 34.69], [2.63, 10.87, 34.69], [4.84, 5.57, 33.88], [0.55, 9.62, 33.88], [2.69, 7.59, 32.63], [6.01, 10.88, 32.62], [4.7, 9.64, 31.35], [0.64, 5.6, 31.36], [2.59, 10.86, 30.69], [5.96, 7.55, 30.71], [1.18, 8.84, 29.75], [3.91, 6.43, 29.63], [6.14, 10.73, 27.86], [2.46, 7.63, 28.43], [1.36, 6.33, 27.01], [3.69, 9.02, 27.29], [2.73, 11.14, 27.76]], "largest_force_eV_per_A": 0.06}, "notes_on_the_results": {"warnings": ["Ag₂BaGeS₄'s bare levels, and so the dipole, are those of its partly filled plane, and may be far from a real surface's. So may the line-up, where the crystals hardly bond.", "The joined cell has rearranged, moving an atom of Ag in Ag₂BaGeS₄ by 1.4 Å, and another search could end elsewhere."]}, "run_times": ["structure search with the learned potential PET-MAD and D3 (240 atoms): 510 s on 16 vCPUs (AMD EPYC).", "r²SCAN+rVV10 potentials and edges of a bulk crystal in our DFT code, 2 runs (8 to 12 atoms): 5 to 6 s each on 16 vCPUs (AMD EPYC).", "HSE06 band edges of a bulk crystal in our DFT code, 2 runs (8 to 12 atoms): 7 to 12 s each on 16 vCPUs (AMD EPYC).", "r²SCAN+rVV10 relaxation of a slab in our DFT code, 3 runs (96 to 240 atoms): 152 to 2,806 s each on 16 vCPUs (AMD EPYC, Intel Xeon).", "r²SCAN+rVV10 single point of a slab in our DFT code, 3 runs (96 to 240 atoms): 59 to 510 s each on 16 vCPUs (AMD EPYC, Intel Xeon)."]}